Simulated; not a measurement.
{"material": "P31c Si₃N₄(10-10) on I-42d CuBSe₂(101)", "family": "junctions of semiconductors and insulators", "design": {"substrate": "CuBSe2", "film": "Si3N4 P31c", "fit": 1}, "method": "One abrupt interface between two stoichiometric slabs in vacuum, at 0 K, with the film strained to the substrate. Indices are on the axes of each space group's standard setting. Each crystal was relaxed beforehand in r²SCAN+rVV10 in VASP. The learned potential PET-MAD ranked its faces and endings, and with D3 chose the arrangement, and but for magnetic metals and some other magnets set the film's thinning and inner displacements and each slab's far face, which DFT holds as they are. r²SCAN+rVV10 in our DFT code (PAW, 480 eV, dipole correction) relaxed up to 6 Å on each side of the interface, and the same atoms of each slab alone, for up to three pairs of endings. The values are those of the pair with the highest work of separation less the cost of its two cuts, which is the potential's less what the bare slabs gain in DFT. Band edges are those of the unstrained bulk crystals in HSE06, plus any spin–orbit shift from r²SCAN in VASP, lined up by the atoms' potentials in each slab's middle, and followed to the interface along any field there.", "check_against_measurements": {"summary": "The valence offsets were compared with published measurements on 103 pairs, whatever face was measured, and the conduction offsets on 40, many of them derived from measured gaps. They were 0.91 and 0.93 eV off (root mean square). Half of the valence offsets were within 0.38 eV, but 19 missed by over 1 eV, and the worst by 3.9 eV. Sorted afterwards, those with a face that is said to be made neutral by a partly filled plane, or with a warning of a field, did no better than predicting no change, and those with a gap of over 6 eV were about 1.2 eV off. The work and the dipole are unchecked. About a fifth of the library was added after this comparison: most of its magnets, ordered alloys and semimetals, every crystal of over 24 atoms, and those with Pr, Nd or a noble gas.", "properties": {"valence offset": {"bar": "missed, with a mean error in a change of 0.92 eV, against a bar of 0.35 and 1.76 for predicting no change", "least_change_taken_as_resolved": "0.95 eV"}, "conduction offset": {"bar": "missed, with a mean error in a change of 0.70 eV, against a bar of 0.35 and 1.42 for predicting no change", "least_change_taken_as_resolved": "0.95 eV"}}}, "known_limit": "Our DFT code often warns that a k-mesh, which is shifted off Γ, lacks the crystal's symmetry. For 107 bulk crystals with that warning, the HSE06 gaps were within 0.1 eV of VASP's. Its effect on the slabs is untested.", "warnings": ["Only those faces of Si₃N₄ that have small cells were tried, so it may have one of lower energy.", "Nothing tests how far the two crystals would react in time, or whether this interface could be grown. Other faces, endings or oxygen contents can give very different values."], "caution": "Some of these results are doubtful; see the notes after them.", "substrate": {"formula": "CuBSe2", "space_group": "I-42d", "lattice_lengths_A": [5.273, 5.273, 9.643], "face": "(101)", "cells_in_the_ending": 1, "outer_planes_before_relaxing": "Cu, Se at 0.6 Å, Cu at 1.2 Å, Se at 1.9 Å", "on_the_relaxed_bare_face": "each element's outermost atom lies at a depth of 0.0 Å for Se, 0.3 Å for Cu and 1.9 Å for B", "hse06_gap_eV": 2.34, "r2scan_rvv10_gap_without_spin_orbit_coupling_eV": 1.66, "spin_orbit_coupling_included": true, "bare_ionisation_energy_eV": 5.24, "bare_electron_affinity_eV": 2.89}, "film": {"formula": "Si3N4", "space_group": "P31c", "lattice_lengths_A": [7.744, 7.744, 5.614], "face": "(10-10)", "cells_in_the_ending": 1, "outer_planes_before_relaxing": "Si, SiN at 0.7 Å, N₄ at 1.2 Å, Si at 1.7 Å (the cut goes through a plane of Si₂, and leaves it partly filled, with Si)", "on_the_relaxed_bare_face": "each element's outermost atom lies at a depth of 0.0 Å for Si and 0.2 Å for N", "note": "The lattice lengths are the unstrained crystal's, and the bare levels the strained film's.", "hse06_gap_eV": 6.14, "r2scan_rvv10_gap_without_spin_orbit_coupling_eV": 5.31, "spin_orbit_coupling_included": false, "bare_ionisation_energy_eV": 6.63, "bare_electron_affinity_eV": 0.49}, "fit": "2 cells of Si₃N₄(10-10) on 3 of CuBSe₂(101), with [1-21-3] along [1-3-1], in 86.9 Å² and 264 atoms; the film is strained by +2.1% and −2.1% in the plane and −0.1% along its normal", "values": {"valence_offset_eV": -0.86, "conduction_offset_eV": 2.94, "work_of_separation_J_per_m2": 1.39, "shortest_distance_across_A": 1.87, "interface_dipole_eV": 0.53, "alignment": "straddling (type I), with the lower conduction edge in CuBSe₂ and the higher valence edge in CuBSe₂"}, "standard_errors": {}, "definitions": {"valence_offset_eV": "The film's valence edge less the substrate's.", "conduction_offset_eV": "The film's conduction edge less the substrate's.", "work_of_separation_J_per_m2": "The energy to part the interface into two relaxed slabs, with the film still strained.", "shortest_distance_across_A": "The shortest distance between an atom of the substrate and one of the film.", "interface_dipole_eV": "How far joining raises the film's levels against the substrate's, from where a common vacuum level puts them."}, "search": ["the learned potential PET-MAD, with D3's dispersion, relaxed 128 placings of 4 pairs of endings, and has a work of separation of 1.52 J/m² for this one", "CuBSe₂ ends, before relaxing and in one cell of its face, in Cu, Se at 0.6 Å, Cu at 1.2 Å, Se at 1.9 Å", "Si₃N₄ ends, before relaxing and in one cell of its face, in Si, SiN at 0.7 Å, N₄ at 1.2 Å, Si at 1.7 Å (the cut goes through a plane of Si₂, and leaves it partly filled, with Si)"], "other_endings": ["in the same DFT with CuBSe₂ ending in Se, B at 0.4 Å, Se at 0.9 Å, B at 1.5 Å and Si₃N₄ ending in N₂, Si₂N at 0.5 Å, Si at 1.1 Å, Si at 1.7 Å (the cut goes through a plane of N₄, and leaves it partly filled, with N₂), which ranks 0.31 J/m² behind: valence offset −1.82 eV, conduction offset +1.98 eV, dipole +0.90 eV and work of separation 1.30 J/m², with a bare ionisation energy of 5.74 eV for CuBSe₂, a bare ionisation energy of 8.46 eV for Si₃N₄ and N–B nearest across (its joined cell's furthest atom, of N, moved 1.39 Å; less sure, for a rearranged joined cell and the start of a reaction or of mixing)", "in the same DFT with Si₃N₄ ending in N₂, Si₂N at 0.5 Å, Si at 1.1 Å, Si at 1.7 Å (the cut goes through a plane of N₄, and leaves it partly filled, with N₂), which ranks 0.53 J/m² behind: valence offset −1.70 eV, conduction offset +2.10 eV, dipole +1.52 eV and work of separation 1.08 J/m², with a bare ionisation energy of 8.46 eV for Si₃N₄ and N–Se nearest across (its joined cell's furthest atom, of Cu, moved 1.10 Å; less sure, for next to no gap in the joined cell)"], "bonding": "shortest distance across 1.87 Å (N–Cu, the film's atom first); contacts within 1.17 times their covalent radii and 0.7 Å of both atoms' shortest: N–Cu 2.3 per nm² at 1.87–1.90 Å, Si–Cu 1.2 per nm² at 2.24 Å, Si–Se 1.2 per nm² at 2.30 Å", "structure": {"cell_A": [[7.91, 5.495, 0.0], [-7.91, 5.495, 0.0], [0.0, 0.0, 51.2]], "symbols": "Se B Se B Se Cu Se Cu Se B Se B Se Cu Se Cu Se B Se B Se Cu Se Cu Se B Se B Se Cu Se Cu Se B Se B Se Cu Se Cu Se B Se B Se Cu Se Cu Se B Se B Se Cu Se Cu Se B Se B Se Cu Se Cu Se B Se B Se Cu Se Cu Se B Se B Se Cu Se Cu Se B Se B Se Cu Se Cu Se B Se B Se Cu Se Cu Si Si N N N N N Si Si Si Si N N N N N N Si Si Si Si N N N N N Si Si Si Si N N N N N Si Si Si Si N N N N N N Si Si Si Si N N N N N Si Si Si Si N N N N N Si Si Si Si N N N N N N Si Si Si Si N N N N N Si Si Si Si N N N N N Si Si Si Si N N N N N N Si Si Si Si N N N N N Si Si Si Si N N N N N Si Si Si Si N N N N N N Si Si Si Si N N N N N Si Si Si Si N N N N N Si Si Si Si N N N N N N Si Si Si Si N N N N N Si Si", "substrate_atoms": 96, "positions_from_the_learned_potential_A": [[1.28, 6.02, 6.6], [0.29, 7.49, 7.48], [1.09, 9.31, 7.3], [2.63, 5.41, 8.02], [-1.4, 7.13, 8.41], [2.58, 8.97, 9.15], [-3.71, 5.07, 9.77], [0.0, 6.79, 10.31], [1.32, 8.59, 11.12], [-0.0, 10.15, 11.5], [-1.56, 6.36, 12.07], [2.64, 8.05, 12.64], [-3.96, 4.12, 13.01], [-0.0, 5.93, 13.8], [1.56, 7.62, 14.38], [-0.0, 9.31, 14.96], [-1.32, 5.62, 15.75], [2.64, 7.2, 16.11], [-4.2, 3.39, 16.69], [-5.27, 5.08, 17.27], [1.32, 6.65, 17.64], [-0.0, 8.46, 18.43], [-6.34, 4.66, 19.03], [2.68, 6.35, 19.55], [-1.35, 8.14, 20.35], [-5.22, 4.25, 20.76], [1.06, 5.89, 21.19], [-0.01, 7.56, 21.84], [1.32, 9.12, 22.21], [-2.55, 5.64, 23.24], [-0.53, 7.1, 23.73], [0.88, 9.44, 24.51], [-3.99, 6.02, 6.6], [-4.98, 7.49, 7.48], [3.73, 3.81, 7.3], [-2.64, 5.41, 8.02], [1.24, 1.63, 8.41], [-2.69, 8.97, 9.15], [6.84, 5.07, 9.77], [-5.27, 6.79, 10.31], [3.95, 3.1, 11.12], [2.63, 4.66, 11.5], [1.08, 0.86, 12.07], [-2.64, 8.05, 12.64], [-1.32, 9.62, 13.01], [-5.27, 5.93, 13.8], [-3.71, 7.62, 14.38], [2.64, 3.82, 14.96], [-6.59, 5.62, 15.75], [-2.64, 7.2, 16.11], [-1.56, 8.89, 16.69], [5.27, 5.08, 17.27], [-3.96, 6.65, 17.64], [2.64, 2.97, 18.43], [4.21, 4.65, 19.0], [-2.71, 6.33, 19.64], [1.26, 2.65, 20.29], [5.27, 4.22, 20.76], [-4.21, 5.91, 21.42], [2.47, 2.12, 21.87], [3.89, 3.67, 22.26], [-7.67, 5.63, 22.75], [1.59, 1.79, 23.62], [-2.64, 7.99, 23.64], [6.56, 6.02, 6.6], [-2.35, 1.99, 7.48], [-1.55, 3.81, 7.3], [-0.01, 10.91, 8.02], [3.87, 7.13, 8.41], [-0.06, 3.47, 9.15], [1.57, 5.07, 9.77], [5.28, 6.79, 10.31], [-1.32, 3.1, 11.12], [-2.64, 4.66, 11.5], [3.71, 6.36, 12.07], [-0.0, 2.55, 12.64], [1.32, 4.12, 13.01], [5.27, 5.93, 13.8], [-1.08, 2.13, 14.38], [-2.64, 3.82, 14.96], [3.96, 5.62, 15.75], [-0.0, 1.7, 16.11], [1.08, 3.39, 16.69], [-0.0, 5.08, 17.27], [-1.32, 1.16, 17.64], [-2.64, 2.97, 18.43], [-1.11, 4.67, 19.0], [-0.07, 0.8, 19.63], [3.98, 8.18, 20.33], [-0.04, 4.21, 20.73], [6.3, 5.91, 21.41], [-2.66, 2.17, 21.9], [-1.31, 3.73, 22.33], [2.76, 5.63, 22.72], [3.95, 7.46, 23.47], [0.2, 3.52, 24.3], [4.65, 3.8, 44.6], [-1.61, 1.18, 43.93], [-2.93, 2.17, 44.43], [5.57, 5.06, 44.1], [-0.11, 1.62, 44.28], [3.04, 3.67, 44.11], [-5.48, 6.36, 43.75], [-4.42, 7.58, 43.48], [-5.36, 4.86, 42.96], [5.49, 4.92, 42.29], [0.83, 1.16, 43.01], [-6.94, 4.98, 42.3], [6.24, 6.41, 42.13], [-4.03, 7.68, 41.81], [-4.06, 4.87, 41.8], [-1.53, 3.59, 41.78], [1.08, 2.31, 41.67], [0.16, 9.28, 41.37], [-2.39, 2.18, 41.27], [2.53, 2.16, 40.74], [-4.35, 4.89, 40.11], [2.61, 3.53, 39.7], [-5.26, 6.29, 39.72], [-0.07, 9.58, 39.63], [-2.29, 2.26, 39.56], [5.07, 5.0, 39.25], [-1.65, 9.26, 38.98], [1.3, 9.26, 38.61], [5.26, 6.51, 38.41], [-5.61, 6.52, 38.04], [1.11, 2.25, 37.78], [-6.25, 5.0, 37.47], [-4.02, 6.84, 37.4], [-1.29, 3.53, 37.3], [6.55, 6.28, 37.27], [-0.37, 2.13, 36.87], [6.49, 4.88, 36.26], [-6.33, 4.89, 35.74], [4.1, 6.5, 35.72], [4.94, 4.99, 35.48], [-5.47, 6.28, 35.18], [-0.07, 2.13, 35.16], [-0.07, 10.37, 35.16], [2.44, 3.53, 35.14], [-2.97, 2.24, 34.85], [4.1, 3.75, 34.61], [1.58, 2.14, 34.58], [-1.42, 2.13, 34.06], [-0.37, 10.37, 33.45], [-1.36, 3.54, 33.05], [6.62, 6.28, 33.02], [3.89, 4.09, 32.93], [1.66, 2.26, 32.86], [-6.8, 5.0, 32.55], [2.3, 9.26, 32.28], [5.25, 3.76, 31.91], [1.3, 1.02, 31.71], [6.26, 6.52, 31.34], [-2.84, 2.25, 31.07], [5.65, 4.98, 30.77], [-0.06, 1.33, 30.67], [2.64, 3.54, 30.61], [-5.3, 6.28, 30.63], [-4.35, 7.64, 30.2], [-5.36, 4.91, 29.58], [5.54, 4.9, 29.05], [0.16, 1.03, 28.95], [-6.85, 5.04, 28.68], [6.39, 6.32, 28.55], [3.86, 7.63, 28.52], [3.9, 4.93, 28.52], [-1.66, 3.65, 28.18], [0.99, 2.21, 28.01], [0.8, 9.36, 27.41], [-2.42, 2.13, 27.98], [2.59, 2.12, 27.34], [-4.41, 4.88, 26.82], [2.43, 3.64, 26.59], [-4.87, 6.41, 26.22], [-0.14, 9.76, 26.05], [-2.35, 2.24, 26.25], [4.96, 4.95, 25.84], [-1.72, 9.38, 26.36], [4.61, 6.6, 25.46], [-3.26, 3.8, 44.6], [-1.61, 6.68, 43.93], [-2.93, 7.67, 44.43], [-2.34, 5.06, 44.1], [-0.11, 7.11, 44.28], [-4.87, 3.67, 44.11], [2.43, 6.36, 43.75], [3.49, 7.58, 43.48], [2.55, 4.86, 42.96], [-2.42, 4.92, 42.29], [0.83, 6.65, 43.01], [0.97, 4.98, 42.3], [-1.67, 6.41, 42.13], [3.88, 7.68, 41.81], [3.85, 4.87, 41.8], [-1.53, 9.08, 41.78], [1.08, 7.8, 41.67], [0.16, 3.78, 41.37], [-2.39, 7.67, 41.27], [2.53, 7.66, 40.74], [3.56, 4.89, 40.11], [2.61, 9.03, 39.7], [2.65, 6.29, 39.72], [-0.07, 4.09, 39.63], [-2.29, 7.75, 39.56], [-2.84, 5.0, 39.25], [-1.65, 3.77, 38.98], [1.3, 3.76, 38.61], [-2.65, 6.51, 38.41], [2.3, 6.52, 38.04], [1.11, 7.74, 37.78], [1.66, 5.0, 37.47], [3.89, 6.84, 37.4], [-1.29, 9.02, 37.3], [-1.36, 6.28, 37.27], [-0.37, 7.62, 36.87], [-1.42, 4.88, 36.26], [1.58, 4.89, 35.74], [-3.81, 6.5, 35.72], [-2.97, 4.99, 35.48], [2.44, 6.28, 35.18], [-0.07, 7.63, 35.16], [-0.07, 4.88, 35.16], [2.44, 9.03, 35.14], [-2.97, 7.74, 34.85], [-3.81, 3.75, 34.61], [1.58, 7.63, 34.58], [-1.42, 7.63, 34.06], [-0.37, 4.88, 33.45], [-1.36, 9.03, 33.05], [-1.29, 6.28, 33.02], [-4.02, 4.09, 32.93], [1.66, 7.75, 32.86], [1.11, 5.0, 32.55], [2.3, 3.77, 32.28], [-2.66, 3.76, 31.91], [1.3, 6.51, 31.71], [-1.65, 6.52, 31.34], [-2.84, 7.74, 31.07], [-2.27, 4.99, 30.77], [-0.06, 6.81, 30.67], [2.65, 9.04, 30.61], [2.61, 6.28, 30.61], [3.56, 7.64, 30.2], [2.54, 4.91, 29.57], [-2.38, 4.91, 29.05], [0.16, 6.51, 28.95], [1.07, 5.04, 28.64], [-1.53, 6.32, 28.53], [-4.05, 7.63, 28.54], [-4.02, 4.92, 28.52], [-1.65, 9.14, 28.16], [0.99, 7.71, 28.03], [0.84, 3.86, 27.33], [-2.43, 7.63, 27.97], [2.57, 7.61, 27.33], [3.51, 4.88, 26.82], [2.39, 9.15, 26.58], [3.02, 6.42, 26.21], [-0.15, 4.23, 26.01], [-2.43, 7.77, 26.23], [-2.95, 4.92, 25.86], [-1.72, 3.87, 26.38], [-3.33, 6.58, 25.37]], "relaxed_positions_A": [[1.28, 6.02, 6.6], [0.29, 7.49, 7.48], [1.09, 9.31, 7.3], [2.63, 5.41, 8.02], [-1.4, 7.13, 8.41], [2.58, 8.97, 9.15], [-3.71, 5.07, 9.77], [0.0, 6.79, 10.31], [1.32, 8.59, 11.12], [-0.0, 10.15, 11.5], [-1.56, 6.36, 12.07], [2.64, 8.05, 12.64], [-3.96, 4.12, 13.01], [0.0, 5.93, 13.8], [1.56, 7.62, 14.38], [0.0, 9.31, 14.96], [-1.32, 5.62, 15.75], [2.64, 7.2, 16.11], [-4.2, 3.39, 16.69], [-5.27, 5.08, 17.27], [1.32, 6.65, 17.64], [0.0, 8.46, 18.43], [-6.35, 4.64, 19.03], [2.58, 6.34, 19.65], [-1.37, 8.15, 20.29], [-5.26, 4.19, 20.77], [0.95, 5.92, 21.33], [-0.2, 7.63, 21.87], [1.28, 9.08, 22.29], [-2.49, 5.53, 22.93], [-1.02, 7.31, 23.68], [0.91, 9.45, 24.6], [-3.99, 6.02, 6.6], [-4.98, 7.49, 7.48], [3.73, 3.81, 7.3], [-2.64, 5.41, 8.02], [1.24, 1.63, 8.41], [-2.69, 8.97, 9.15], [6.84, 5.07, 9.77], [-5.27, 6.79, 10.31], [3.95, 3.1, 11.12], [2.63, 4.66, 11.5], [1.08, 0.86, 12.07], [-2.64, 8.05, 12.64], [-1.32, 9.62, 13.01], [-5.27, 5.93, 13.8], [-3.71, 7.62, 14.38], [2.64, 3.82, 14.96], [-6.59, 5.62, 15.75], [-2.64, 7.2, 16.11], [-1.56, 8.89, 16.69], [5.27, 5.08, 17.27], [-3.96, 6.65, 17.64], [2.64, 2.97, 18.43], [4.2, 4.7, 19.0], [-2.69, 6.32, 19.6], [1.23, 2.65, 20.26], [5.31, 4.25, 20.7], [-4.23, 5.89, 21.33], [2.52, 2.17, 21.74], [3.9, 3.73, 22.1], [-7.54, 5.69, 22.92], [1.87, 1.93, 23.63], [-3.45, 7.61, 23.67], [6.56, 6.02, 6.6], [-2.35, 1.99, 7.48], [-1.55, 3.81, 7.3], [-0.01, 10.91, 8.02], [3.87, 7.13, 8.41], [-0.06, 3.47, 9.15], [1.57, 5.07, 9.77], [5.28, 6.79, 10.31], [-1.32, 3.1, 11.12], [-2.64, 4.66, 11.5], [3.71, 6.36, 12.07], [0.0, 2.55, 12.64], [1.32, 4.12, 13.01], [5.27, 5.93, 13.8], [-1.08, 2.13, 14.38], [-2.64, 3.82, 14.96], [3.96, 5.62, 15.75], [0.0, 1.7, 16.11], [1.08, 3.39, 16.69], [0.0, 5.08, 17.27], [-1.32, 1.16, 17.64], [-2.64, 2.97, 18.43], [-1.11, 4.66, 19.01], [-0.08, 0.79, 19.62], [3.99, 8.14, 20.37], [-0.05, 4.21, 20.75], [6.38, 5.9, 21.46], [-2.65, 2.1, 21.95], [-1.24, 3.61, 22.39], [2.73, 5.63, 22.74], [4.0, 7.4, 23.55], [0.4, 3.54, 24.39], [4.69, 3.73, 44.74], [-1.58, 1.11, 44.07], [-2.89, 2.1, 44.57], [5.6, 4.98, 44.24], [-0.08, 1.54, 44.43], [3.08, 3.59, 44.25], [-5.45, 6.28, 43.89], [-4.39, 7.5, 43.63], [-5.32, 4.79, 43.1], [5.53, 4.84, 42.43], [0.87, 1.08, 43.16], [-6.91, 4.91, 42.45], [6.27, 6.33, 42.27], [-3.99, 7.6, 41.95], [-4.02, 4.8, 41.94], [-1.5, 3.51, 41.93], [1.11, 2.23, 41.81], [0.2, 9.2, 41.51], [-2.35, 2.1, 41.41], [2.57, 2.09, 40.88], [-4.31, 4.81, 40.26], [2.64, 3.46, 39.84], [-5.23, 6.21, 39.86], [-0.03, 9.51, 39.78], [-2.25, 2.18, 39.7], [5.1, 4.92, 39.39], [-1.61, 9.19, 39.12], [1.34, 9.18, 38.76], [5.3, 6.44, 38.56], [-5.57, 6.44, 38.19], [1.15, 2.17, 37.92], [-6.21, 4.93, 37.61], [-3.99, 6.76, 37.54], [-1.25, 3.45, 37.44], [6.59, 6.21, 37.41], [-0.33, 2.05, 37.01], [6.53, 4.8, 36.41], [-6.3, 4.81, 35.88], [4.13, 6.42, 35.86], [4.98, 4.92, 35.62], [-5.43, 6.2, 35.33], [-0.03, 2.05, 35.3], [-0.03, 10.3, 35.31], [2.48, 3.45, 35.28], [-2.94, 2.16, 34.99], [4.13, 3.67, 34.76], [1.61, 2.06, 34.73], [-1.38, 2.06, 34.2], [-0.33, 10.3, 33.6], [-1.32, 3.46, 33.19], [6.66, 6.2, 33.17], [3.92, 4.01, 33.07], [1.7, 2.18, 33.0], [-6.76, 4.92, 32.69], [2.34, 9.19, 32.42], [5.29, 3.69, 32.05], [1.34, 0.94, 31.85], [6.29, 6.44, 31.48], [-2.81, 2.17, 31.22], [5.68, 4.91, 30.9], [-0.02, 1.24, 30.81], [2.68, 3.47, 30.74], [-5.27, 6.21, 30.76], [-4.31, 7.56, 30.35], [-5.33, 4.84, 29.72], [5.58, 4.84, 29.18], [0.2, 0.96, 29.09], [-6.8, 4.97, 28.79], [6.43, 6.25, 28.67], [3.9, 7.55, 28.65], [3.94, 4.86, 28.64], [-1.62, 3.58, 28.29], [1.02, 2.15, 28.15], [0.83, 9.28, 27.53], [-2.38, 2.06, 28.11], [2.62, 2.04, 27.5], [-4.38, 4.79, 26.98], [2.46, 3.56, 26.72], [-4.87, 6.32, 26.38], [-0.1, 9.67, 26.16], [-2.33, 2.18, 26.36], [5.0, 4.87, 25.95], [-1.68, 9.3, 26.48], [4.64, 6.52, 25.58], [-3.22, 3.73, 44.74], [-1.58, 6.6, 44.07], [-2.89, 7.59, 44.57], [-2.31, 4.98, 44.24], [-0.08, 7.04, 44.43], [-4.83, 3.59, 44.25], [2.46, 6.28, 43.89], [3.52, 7.5, 43.63], [2.59, 4.79, 43.1], [-2.38, 4.84, 42.43], [0.87, 6.58, 43.16], [1.0, 4.91, 42.45], [-1.64, 6.33, 42.27], [3.92, 7.6, 41.95], [3.89, 4.8, 41.94], [-1.5, 9.01, 41.93], [1.11, 7.73, 41.81], [0.2, 3.71, 41.51], [-2.35, 7.6, 41.41], [2.57, 7.58, 40.88], [3.6, 4.81, 40.26], [2.64, 8.95, 39.84], [2.68, 6.21, 39.86], [-0.03, 4.01, 39.78], [-2.25, 7.68, 39.7], [-2.81, 4.92, 39.39], [-1.61, 3.69, 39.12], [1.34, 3.69, 38.76], [-2.61, 6.44, 38.56], [2.34, 6.44, 38.19], [1.15, 7.67, 37.92], [1.7, 4.93, 37.61], [3.92, 6.76, 37.54], [-1.25, 8.95, 37.44], [-1.32, 6.21, 37.41], [-0.33, 7.55, 37.01], [-1.38, 4.8, 36.41], [1.61, 4.81, 35.88], [-3.78, 6.42, 35.86], [-2.93, 4.92, 35.62], [2.48, 6.2, 35.33], [-0.03, 7.55, 35.3], [-0.03, 4.8, 35.31], [2.48, 8.95, 35.28], [-2.94, 7.66, 34.99], [-3.78, 3.67, 34.76], [1.61, 7.56, 34.73], [-1.38, 7.55, 34.2], [-0.33, 4.8, 33.6], [-1.32, 8.95, 33.19], [-1.25, 6.2, 33.17], [-3.99, 4.01, 33.07], [1.7, 7.68, 33.0], [1.15, 4.92, 32.69], [2.34, 3.69, 32.42], [-2.62, 3.69, 32.05], [1.34, 6.44, 31.85], [-1.62, 6.44, 31.48], [-2.81, 7.67, 31.22], [-2.23, 4.91, 30.9], [-0.02, 6.73, 30.8], [2.68, 8.96, 30.75], [2.64, 6.21, 30.74], [3.6, 7.56, 30.33], [2.58, 4.83, 29.7], [-2.34, 4.84, 29.18], [0.2, 6.44, 29.09], [1.11, 4.97, 28.76], [-1.48, 6.25, 28.66], [-4.01, 7.55, 28.68], [-3.98, 4.84, 28.66], [-1.6, 9.08, 28.28], [1.02, 7.63, 28.16], [0.86, 3.79, 27.47], [-2.39, 7.56, 28.13], [2.61, 7.53, 27.47], [3.55, 4.8, 26.94], [2.42, 9.06, 26.7], [3.06, 6.35, 26.33], [-0.11, 4.15, 26.11], [-2.38, 7.69, 26.38], [-2.92, 4.86, 25.99], [-1.68, 3.8, 26.5], [-3.31, 6.5, 25.61]], "largest_force_eV_per_A": 0.049}, "notes_on_the_results": {"warnings": ["Alone, the slab of Si₃N₄ has states deep in its gap, as a face that isn't fully reconstructed does. Its bare levels, the dipole and the work may therefore be far from a real surface's, and so may the line-up where the crystals hardly bond.", "The joined cell has rearranged, moving an atom of Cu in CuBSe₂ by 1.9 Å, and another search could end elsewhere."]}, "run_times": ["structure search with the learned potential PET-MAD and D3 (264 atoms): 1,529 s on 16 vCPUs (Intel Xeon).", "r²SCAN+rVV10 potentials and edges of a bulk crystal in our DFT code, 2 runs (8 to 28 atoms): 8 to 9 s each on 16 vCPUs (AMD EPYC).", "HSE06 band edges of a bulk crystal in our DFT code, 2 runs (8 to 28 atoms): 12 to 15 s each on 16 vCPUs (AMD EPYC).", "r²SCAN+rVV10 relaxation of a slab in our DFT code, 8 runs (96 to 264 atoms): 129 to 3,889 s each on 16 vCPUs (AMD EPYC, Intel Xeon).", "r²SCAN+rVV10 single point of a slab in our DFT code, 3 runs (264 atoms): 478 to 729 s each on 60 vCPUs (Intel Xeon).", "r²SCAN+rVV10 single point of a slab in our DFT code, 4 runs (96 to 168 atoms): 159 to 190 s each on 16 vCPUs (AMD EPYC, Intel Xeon)."]}